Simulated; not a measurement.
{"material": "P2₁3 CoSi(111) on P-3m1 CaO₂H₂(0001)", "family": "metals on semiconductors and insulators", "design": {"substrate": "CaO2H2", "film": "CoSi", "fit": 1}, "method": "One abrupt interface between two stoichiometric slabs in vacuum, at 0 K, with the film strained to the substrate. Indices are on the axes of each space group's standard setting. Each crystal was relaxed beforehand in r²SCAN+rVV10 in VASP. The learned potential PET-MAD ranked its faces and endings, and with D3 chose the arrangement, and but for magnetic metals and some other magnets set the film's thinning and inner displacements and each slab's far face, which DFT holds as they are. r²SCAN+rVV10 in our DFT code (PAW, 480 eV, dipole correction) relaxed up to 6 Å on each side of the interface, and the same atoms of each slab alone, for up to three pairs of endings. The values are those of the pair with the highest work of separation less the cost of its two cuts, which is the potential's less what the bare slabs gain in DFT. Band edges are those of the unstrained bulk crystals in HSE06, plus any spin–orbit shift from r²SCAN in VASP, lined up by the atoms' potentials in each slab's middle, and followed to the interface along any field there.", "check_against_measurements": {"summary": "The barriers were compared with published measurements on 249 pairs, whatever face was measured and with a pair's two barriers related by its measured gap, and were 0.45 eV off for electrons and 0.53 for holes (root mean square), with the largest misses on wide gaps. Their differences between two substrates under one metal beat predicting none, though for electrons only narrowly without the gaps of over 5 eV, but those between two metals on one substrate didn't: they were 0.44 eV off against 0.38, though 70% of those measured at 0.2 eV or more had the right sign. The works were compared with those of 62 pairs, mostly from liquid drops on ceramics or glass and then raised by 28% (the median by which the solid metals' calculated surface energies exceed their liquids' measured surface tensions), and were 0.76 J/m² too high on average, most of all on nitrides, SiC and diamond, and their differences were worse than predicting none (1.04 against 0.54 J/m²). The dipole is unchecked. Where two metals' barriers were calculated to differ by 0.65 eV or more, the measured difference was typically a third of that, so a ranking of metals is the calculation's, and may not hold in real contacts. The 25 electron barriers that were calculated at 0.6 eV or less, with 1.5 eV or more for holes, were 0.5 eV too low on average. About a fifth of the library was added after this comparison: most of its magnets, ordered alloys and semimetals, every crystal of over 24 atoms, and those with Pr, Nd or a noble gas. Eleven electron barriers with those metals, seven of them Cr's, were then 0.77 eV off, or 0.43 without Cr on BN, which was 2.2 eV too low. Three more were stopped unfinished.", "properties": {"electron barrier": {"bar": "missed, with an error in a change of substrate of 0.63 eV, against a bar of 0.40 and 1.31 for predicting no change", "least_change_taken_as_resolved": "0.65 eV"}, "hole barrier": {"bar": "missed, with an error in a change of substrate of 0.80 eV, against a bar of 0.40 and 1.71 for predicting no change", "least_change_taken_as_resolved": "0.8 eV"}}, "failed": {"a barrier's change between two metals on one substrate": "an error of 0.44 eV, against a bar of 0.40 and 0.38 for predicting no change", "work of separation": "an error in a change of 1.04 J/m², against a bar of 0.45 and 0.54 for predicting no change"}}, "known_limit": "Against measurements of liquid metals on crystals with a gap, this method's works of separation did worse than predicting no change. They are those of ideal, clean faces, and can be many times the measured ones, above all on diamond, SiC and nitrides.", "warnings": ["Nothing tests how far the two crystals would react in time, or whether this interface could be grown. Other faces, endings or oxygen contents can give very different values."], "caution": "Some of these results are doubtful; see the notes after them.", "substrate": {"formula": "CaO2H2", "space_group": "P-3m1", "lattice_lengths_A": [3.573, 3.573, 4.729], "face": "(0001)", "cells_in_the_ending": 1, "outer_planes_before_relaxing": "H, O at 1.0 Å, Ca at 2.1 Å", "on_the_relaxed_bare_face": "each element's outermost atom lies at a depth of 0.0 Å for H, 1.0 Å for O and 2.1 Å for Ca", "hse06_gap_eV": 6.14, "r2scan_rvv10_gap_without_spin_orbit_coupling_eV": 4.93, "spin_orbit_coupling_included": false, "bare_ionisation_energy_eV": 5.85, "bare_electron_affinity_eV": -0.29}, "film": {"formula": "CoSi", "space_group": "P2_13", "lattice_lengths_A": [4.376, 4.376, 4.376], "face": "(111)", "cells_in_the_ending": 1, "outer_planes_before_relaxing": "Co₃, Si₃ at 0.8 Å, CoSi at 1.6 Å, Co₃ at 2.5 Å", "on_the_relaxed_bare_face": "each element's outermost atom lies at a depth of 0.0 Å for Co and 0.4 Å for Si", "note": "The lattice lengths are the unstrained crystal's, and the bare levels the strained film's.", "bare_work_function_eV": 4.93}, "fit": "1 cell of CoSi(111) on 3 of CaO₂H₂(0001), with [10-1] along [1-100], in 33.2 Å² and 100 atoms; the film is strained by +0.0% and +0.0% in the plane and +0.1% along its normal", "values": {"electron_barrier_eV": 0.98, "hole_barrier_eV": 5.16, "work_of_separation_J_per_m2": 0.6, "shortest_distance_across_A": 2.07, "interface_dipole_eV": 4.23}, "standard_errors": {}, "definitions": {"electron_barrier_eV": "The substrate's conduction edge less the Fermi level.", "hole_barrier_eV": "The Fermi level less the substrate's valence edge.", "work_of_separation_J_per_m2": "The energy to part the interface into two relaxed slabs, with the film still strained.", "shortest_distance_across_A": "The shortest distance between an atom of the substrate and one of the film.", "interface_dipole_eV": "How far joining raises the film's levels against the substrate's, from where a common vacuum level puts them."}, "search": ["the learned potential PET-MAD, with D3's dispersion, relaxed 32 placings of 2 pairs of endings, and has a work of separation of 0.95 J/m² for this one", "CaO₂H₂ ends, before relaxing and in one cell of its face, in H, O at 1.0 Å, Ca at 2.1 Å", "CoSi ends, before relaxing and in one cell of its face, in Co₃, Si₃ at 0.8 Å, CoSi at 1.6 Å, Co₃ at 2.5 Å", "CoSi is chiral, and the search may have laid it in either hand"], "other_endings": ["in the same DFT with CoSi ending in Si, Co₃ at 0.8 Å, Si₃ at 1.6 Å, CoSi at 2.4 Å, which ranks 0.10 J/m² behind: electron barrier 4.27 eV, hole barrier 1.87 eV, dipole +1.14 eV and work of separation 0.36 J/m², with a bare work function of 5.11 eV for CoSi and Si–H nearest across (its joined cell's furthest atom, of H, moved 0.26 Å)"], "bonding": "shortest distance across 2.07 Å (Co–H, the film's atom first); contacts within 1.17 times their covalent radii and 0.7 Å of both atoms' shortest: Co–O 9.0 per nm² at 2.11–2.13 Å", "structure": {"cell_A": [[0.0, 6.188, 0.0], [-5.359, -3.094, 0.0], [0.0, 0.0, 44.8]], "symbols": "H O Ca O H H O Ca O H H O Ca O H H O Ca O H H O Ca O H H O Ca O H H O Ca O H H O Ca O H H O Ca O H H O Ca O H H O Ca O H H O Ca O H Si Co Si Si Si Co Co Co Si Co Si Si Si Co Co Co Si Co Si Si Si Co Co Co Si Co Si Si Si Co Co Co Si Co Si Si Si Co Co Co", "substrate_atoms": 60, "positions_from_the_learned_potential_A": [[-1.78, 1.02, 6.87], [-1.78, 1.02, 7.82], [-3.57, -0.01, 8.96], [-3.57, 2.05, 10.11], [-3.57, 2.05, 11.07], [-1.79, 1.03, 11.65], [-1.79, 1.03, 12.61], [-3.57, 0.0, 13.76], [-3.57, 2.06, 14.91], [-3.57, 2.06, 15.88], [-1.79, 1.03, 16.37], [-1.79, 1.03, 17.34], [-3.57, 0.0, 18.49], [-3.57, 2.06, 19.64], [-3.72, 2.38, 20.54], [-2.23, 0.74, 21.26], [-1.84, 0.89, 22.13], [-3.52, 0.05, 23.79], [-3.29, 2.5, 24.26], [-2.85, 3.29, 24.6], [-3.56, 4.11, 6.87], [-3.57, 4.12, 7.82], [-5.35, 3.09, 8.96], [-5.35, -1.04, 10.11], [-5.36, -1.04, 11.07], [-3.57, -2.06, 11.65], [-3.57, -2.06, 12.61], [0.0, 0.0, 13.76], [-0.0, 2.06, 14.91], [-0.0, 2.06, 15.88], [-3.57, -2.06, 16.37], [-3.57, -2.06, 17.34], [0.0, 0.0, 18.49], [-0.0, 2.06, 19.64], [-0.17, 1.79, 20.55], [-3.75, -1.41, 21.28], [-3.64, -1.79, 22.15], [-5.3, -3.04, 23.25], [-0.41, 2.13, 24.26], [-1.32, 1.98, 24.55], [-5.35, 1.02, 6.87], [-5.36, 1.02, 7.82], [-1.78, 3.09, 8.96], [-1.78, 5.15, 10.11], [-1.79, 5.15, 11.07], [-0.0, 4.12, 11.65], [-0.0, 4.13, 12.61], [-1.79, 3.09, 13.76], [-1.79, 5.16, 14.91], [-1.79, 5.16, 15.88], [-0.0, 4.13, 16.37], [-0.0, 4.13, 17.34], [-1.79, 3.09, 18.49], [-1.79, 5.16, 19.64], [-1.62, -0.91, 20.58], [-4.69, 0.95, 21.29], [-5.03, 1.09, 22.17], [-1.72, 3.18, 22.47], [-1.52, 4.83, 24.25], [-1.05, 4.07, 24.64], [-3.53, 0.08, 37.93], [-5.31, -3.01, 37.46], [-3.23, 3.74, 36.98], [-0.5, 4.18, 36.98], [-1.48, 1.6, 36.98], [-2.17, -0.6, 36.18], [-4.8, -0.75, 36.18], [-3.61, 1.6, 36.18], [-5.31, -3.01, 35.34], [-1.74, 3.17, 35.11], [-4.98, 0.67, 34.42], [-2.29, 1.05, 34.42], [-3.3, -1.47, 34.42], [-3.9, 2.52, 33.64], [-1.22, 5.37, 33.64], [-0.09, 1.63, 33.64], [-1.74, 3.17, 32.84], [-3.52, 0.08, 32.61], [-1.4, 0.66, 31.9], [-4.08, -2.05, 31.9], [-5.09, 1.63, 31.9], [-0.32, 2.52, 31.15], [-3.01, 2.28, 31.15], [-1.87, 4.73, 31.15], [-3.52, 0.08, 30.33], [-5.31, -3.01, 30.1], [-3.19, 3.75, 29.38], [-0.51, 4.15, 29.38], [-1.51, 1.63, 29.38], [-2.11, -0.58, 28.66], [-4.8, -0.81, 28.65], [-3.66, 1.64, 28.66], [-5.31, -3.01, 27.82], [-1.74, 3.18, 27.6], [-5.03, 0.66, 26.84], [-2.28, 1.1, 26.84], [-3.27, -1.5, 26.83], [-3.93, 2.44, 26.22], [-1.27, 5.44, 26.22], [-0.01, 1.65, 26.22]], "relaxed_positions_A": [[-1.78, 1.02, 6.87], [-1.78, 1.02, 7.82], [-3.57, -0.01, 8.96], [-3.57, 2.05, 10.11], [-3.57, 2.05, 11.07], [-1.79, 1.03, 11.65], [-1.79, 1.03, 12.61], [-3.57, 0.0, 13.76], [-3.57, 2.06, 14.91], [-3.57, 2.06, 15.88], [-1.79, 1.03, 16.37], [-1.79, 1.03, 17.34], [-3.57, 0.0, 18.49], [-3.57, 2.06, 19.64], [-3.72, 2.36, 20.55], [-2.24, 0.72, 21.25], [-1.79, 0.89, 22.08], [-3.52, 0.05, 23.78], [-3.26, 2.44, 24.22], [-2.91, 3.26, 24.63], [-3.56, 4.11, 6.87], [-3.57, 4.12, 7.82], [-5.35, 3.09, 8.96], [-5.35, -1.04, 10.11], [-5.36, -1.04, 11.07], [-3.57, -2.06, 11.65], [-3.57, -2.06, 12.61], [0.0, 0.0, 13.76], [0.0, 2.06, 14.91], [0.0, 2.06, 15.88], [-3.57, -2.06, 16.37], [-3.57, -2.06, 17.34], [0.0, 0.0, 18.49], [0.0, 2.06, 19.64], [-0.2, 1.78, 20.54], [-3.76, -1.41, 21.26], [-3.64, -1.83, 22.12], [-5.29, -3.04, 23.3], [-0.35, 2.17, 24.22], [-1.24, 2.04, 24.6], [-5.35, 1.02, 6.87], [-5.36, 1.02, 7.82], [-1.78, 3.09, 8.96], [-1.78, 5.15, 10.11], [-1.79, 5.15, 11.07], [-0.0, 4.12, 11.65], [0.0, 4.13, 12.61], [-1.79, 3.09, 13.76], [-1.79, 5.16, 14.91], [-1.79, 5.16, 15.88], [0.0, 4.13, 16.37], [0.0, 4.13, 17.34], [-1.79, 3.09, 18.49], [-1.79, 5.16, 19.64], [-1.58, -0.91, 20.57], [-4.71, 0.93, 21.26], [-5.04, 1.1, 22.14], [-1.72, 3.17, 22.52], [-1.57, 4.85, 24.22], [-1.05, 4.14, 24.64], [-3.53, 0.08, 37.98], [-5.31, -3.02, 37.51], [-3.23, 3.74, 37.03], [-0.5, 4.18, 37.03], [-1.48, 1.6, 37.03], [-2.17, -0.61, 36.23], [-4.8, -0.75, 36.23], [-3.61, 1.6, 36.23], [-5.31, -3.02, 35.39], [-1.74, 3.17, 35.16], [-4.98, 0.66, 34.47], [-2.29, 1.05, 34.47], [-3.3, -1.48, 34.47], [-3.9, 2.52, 33.69], [-1.22, 5.37, 33.69], [-0.09, 1.63, 33.69], [-1.74, 3.17, 32.89], [-3.52, 0.08, 32.66], [-1.4, 0.66, 31.95], [-4.08, -2.05, 31.95], [-5.09, 1.62, 31.95], [-0.32, 2.52, 31.18], [-3.0, 2.27, 31.18], [-1.89, 4.72, 31.18], [-3.52, 0.08, 30.36], [-5.31, -3.02, 30.14], [-3.2, 3.75, 29.42], [-0.5, 4.15, 29.42], [-1.51, 1.61, 29.42], [-2.11, -0.6, 28.66], [-4.81, -0.81, 28.66], [-3.65, 1.64, 28.66], [-5.31, -3.02, 27.85], [-1.74, 3.17, 27.62], [-5.03, 0.65, 26.87], [-2.27, 1.09, 26.87], [-3.27, -1.52, 26.87], [-3.93, 2.44, 26.24], [-1.26, 5.44, 26.24], [-0.01, 1.63, 26.24]], "largest_force_eV_per_A": 0.044}, "notes_on_the_results": {"warnings": ["The joined cell has rearranged, moving an atom of H in CaO₂H₂ by 1.5 Å, and another search could end elsewhere."]}, "run_times": ["structure search with the learned potential PET-MAD and D3 (100 atoms): 364 s on 16 vCPUs (AMD EPYC).", "r²SCAN+rVV10 potentials and edges of a bulk crystal in our DFT code (5 atoms): 5 s on 16 vCPUs (AMD EPYC).", "HSE06 band edges of a bulk crystal in our DFT code (5 atoms): 4 s on 16 vCPUs (AMD EPYC).", "r²SCAN+rVV10 relaxation of a slab in our DFT code (100 atoms): 1,288 s on 16 vCPUs (Intel Xeon).", "r²SCAN+rVV10 single point of a slab in our DFT code, 5 runs (40 to 100 atoms): 42 to 234 s each on 16 vCPUs (AMD EPYC, Intel Xeon).", "r²SCAN+rVV10 relaxation of a slab in our DFT code, 4 runs (40 to 100 atoms): 38 to 451 s each on 16 vCPUs (AMD EPYC, Intel Xeon)."]}